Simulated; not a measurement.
{"series": "3 layers of WS₂, stacked as AbA CaC AbA", "what_changes": "the vertical field", "about": "These values are gathered from the members' own records, and the series may have further members that aren't given here. A pair of members is compared in the methods that have both. The methods disagree on it if two put it in opposite orders, each by more than any stated margin, and it's otherwise too close to tell if one is within that margin. Signs are counted likewise. A percentage is null where the mean size is within the margin. Agreement between methods doesn't show that they're right.", "quantities": [{"quantity": "the gap in the stack, in eV", "methods_and_checks": ["Plane-wave PAW DFT in VASP, for free-standing layers with static nuclei, each in its method's own structure. Any values in HSE06 or the RPA are instead single points on the r²SCAN+rVV10 structures. Each layer's type of structure is assumed, and it may never have been made in that form. A stacking's letters are its planes' sites from the bottom, with capitals for the anions and a space between layers. A step is the electrostatic potential in the vacuum above less that below. The response to a field wasn't checked against measurements. The atoms are held."], "members": [{"member": "−2 V/nm", "r²SCAN+rVV10": 1.15, "rev-vdW-DF2": 1.123, "LDA": 1.051, "HSE06": 1.519}, {"member": "−1 V/nm", "r²SCAN+rVV10": 1.308, "rev-vdW-DF2": 1.194, "LDA": 1.099}, {"member": "−0.4 V/nm", "r²SCAN+rVV10": 1.38, "rev-vdW-DF2": 1.215, "LDA": 1.113}, {"member": "0 V/nm", "r²SCAN+rVV10": 1.383, "rev-vdW-DF2": 1.219, "LDA": 1.116, "HSE06": 1.776}, {"member": "+0.4 V/nm", "r²SCAN+rVV10": 1.38, "rev-vdW-DF2": 1.215, "LDA": 1.113}, {"member": "+1 V/nm", "r²SCAN+rVV10": 1.308, "rev-vdW-DF2": 1.194, "LDA": 1.099}, {"member": "+2 V/nm", "r²SCAN+rVV10": 1.15, "rev-vdW-DF2": 1.123, "LDA": 1.051, "HSE06": 1.518}], "agreement": {"margin": 0.003, "all methods": {"on_each_member's_sign": {"agree": 7, "disagree": 0}, "on_each_pair's_order": {"agree": 16, "disagree": 0, "too_close_to_tell": 5}}, "rev-vdW-DF2 against r²SCAN+rVV10": {"on_each_member's_sign": {"agree": 7, "disagree": 0}, "on_each_pair's_order": {"agree": 16, "disagree": 0, "too_close_to_tell": 5}, "mean_difference": -0.111, "mean_absolute_difference_as_percent_of_the_mean_size": 8.6, "mean_absolute_difference_in_changes_between_members_as_percent_of_their_mean_size": 60.1}, "LDA against r²SCAN+rVV10": {"on_each_member's_sign": {"agree": 7, "disagree": 0}, "on_each_pair's_order": {"agree": 16, "disagree": 0, "too_close_to_tell": 5}, "mean_difference": -0.202, "mean_absolute_difference_as_percent_of_the_mean_size": 15.6, "mean_absolute_difference_in_changes_between_members_as_percent_of_their_mean_size": 72.9}, "HSE06 against r²SCAN+rVV10": {"on_each_member's_sign": {"agree": 3, "disagree": 0}, "on_each_pair's_order": {"agree": 2, "disagree": 0, "too_close_to_tell": 1}, "mean_difference": 0.377, "mean_absolute_difference_as_percent_of_the_mean_size": 30.7, "mean_absolute_difference_in_changes_between_members_as_percent_of_their_mean_size": 10.7}}}]}